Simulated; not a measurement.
{"formula": "CaBiAuSe3", "space_group": "P2_1/m", "property": "Bader charges", "method": {"name": "r²SCAN+rVV10, with Bader's analysis of the density", "program": "our DFT code", "known_error": "In our tests on over 100 crystals, our DFT code's and VASP's mean charges of an element differed by 0.01 e in the median, and by about 0.3 e at most, in perchlorates, where our DFT code's match a calculation with all the electrons."}, "notes": ["Sites are numbered by element in the order of the structure's list, and are given only where an element's atoms differ by 0.05 e or more.", "A Bader charge is not an oxidation state: in a salt it's usually smaller, and in an alloy it also counts how the atoms share the space.", "Our own script averages the atoms' charges, and gives any maximum of the density on a bond between two like atoms of a non-metal or metalloid to those atoms.", "Electrons between the atoms, as in an electride, count as an atom's unless the density has a maximum there.", "The values leave out spin–orbit coupling."], "caution": "The crystal's structure or ground state is in some doubt; see the notes after the results.", "values": {"mean_charges_e": {"Ca": 1.5, "Bi": 1.12, "Au": -0.08, "Se": -0.85}, "charges_of_unlike_sites_e": {"Se1": -0.96, "Se2": -0.93, "Se3": -0.65}, "mean_basin_volumes_Å3": {"Ca": 13.7, "Bi": 22.6, "Au": 23.1, "Se": 28.9}}, "structure": {"cell": {"a": 8.138, "b": 3.989, "c": 10.078, "beta": 116.69}, "sites": [["Ca", "2e", 0.2662, 0.25, 0.2431], ["Bi", "2e", 0.7435, 0.25, 0.1645], ["Au", "2e", 0.1122, 0.25, 0.499], ["Se", "2e", 0.0516, 0.25, 0.8936], ["Se", "2e", 0.5467, 0.25, 0.8604], ["Se", "2e", 0.6828, 0.25, 0.4992]], "relaxed_in": "r²SCAN+rVV10", "starting_structure": "a guess, made by putting other elements into a known structure and scaling its cell"}, "ground_state": {"method": "r²SCAN+rVV10", "program": "our DFT code", "energy_above_hull_meV_per_atom": 95, "magnetic_order": "none"}, "notes_on_the_results": {"notes": ["The remaining notes are on the crystal's structure and ground state.", "The crystal's relaxation moved far from the starting structure."]}, "run_times": {"this_property": ["Our DFT code, r²SCAN+rVV10 single point with Bader charges (12 atoms, 320 k-points): 22 s on 16 vCPUs (AMD EPYC)."]}}